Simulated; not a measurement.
{"formula": "SnF3", "space_group": "P4_2/mcm", "property": "orbital make-up of the electronic states", "method": {"name": "r²SCAN, with Löwdin's projections of the states", "program": "our DFT code", "known_error": "In our tests on 61 crystals, our DFT code and VASP agreed within 0.05 eV on a centre and 1 point on a share nine times in ten, but another choice of orbitals often changes a share by 10 to 60% of itself, and typically moves a centre by 0.1 eV, or by 0.3 for an early metal's d and 0.7 for a metal's p."}, "notes": ["Our DFT code projects the states on free atoms' orbitals, made orthogonal by Löwdin's method, and our own script averages over energy, so counts and shares are approximate.", "A shell's centre is the mean energy of the middle 80% of its filled states, over all its element's atoms, and its marks are the means around their 10% and 90% points. Its count includes its share of the bonds, so a formally empty shell has one too.", "What a shell has below the lowest energy that is counted, as in the 2s bands of N, O and F, is left out, so its count can be short.", "Energies are from the valence-band top, and states are counted down to −12 eV, or −17 for Sn 5s. A shell may have gaps between its marks, so its centre is a mean and needn't be a level. Weight in a distant band can pull a mark far out, and the centre too.", "The shares of the highest filled and the lowest empty state are means over any states that are degenerate with them. Those within 0.3 eV can differ, since a flatter band nearby can outweigh that state.", "The rest of the states lies in shells that aren't named, such as most elements' outer s, or in no orbital, as between the atoms.", "These states are calculated without spin–orbit coupling, which would split Sn 5p.", "The remaining notes are on the crystal's structure and ground state.", "The gap of a halide in r²SCAN is typically 25 to 35% too narrow, by our tests."], "caution": "The crystal's structure or ground state is in some doubt; see the notes after the results.", "values": {"filled_shells": {"Sn 5s": {"electrons_per_atom": 1.2, "centre_eV": -4.0, "lower_mark_eV": -8.0, "upper_mark_eV": -0.4}, "Sn 5p": {"electrons_per_atom": 0.6, "centre_eV": -5.02, "lower_mark_eV": -6.2, "upper_mark_eV": -3.4}, "F 2p": {"electrons_per_atom": 5.6, "centre_eV": -3.81, "lower_mark_eV": -6.1, "upper_mark_eV": -2.7}}, "shares_within_0.3_eV_of_the_valence_band_top_percent": {"Sn 5s": 54, "F 2p": 41, "Sn 5p": 1, "the rest": 3}, "shares_within_0.3_eV_of_the_conduction_band_bottom_percent": {"Sn 5p": 41, "Sn 5s": 32, "F 2p": 15, "the rest": 12}, "shares_of_the_highest_filled_state_percent": {"Sn 5s": 54, "F 2p": 43, "the rest": 2}, "shares_of_the_lowest_empty_state_percent": {"Sn 5p": 43, "Sn 5s": 31, "F 2p": 13, "the rest": 13}}, "structure": {"cell": {"a": 5.101, "c": 9.036}, "sites": [["Sn", "2a", 0, 0, 0], ["Sn", "2d", 0.5, 0.5, 0.25], ["F", "4i", 0.2754, 0.2754, 0], ["F", "8o", 0.1996, 0.1996, 0.3499]], "relaxed_in": "r²SCAN", "starting_structure": "a guess, made by putting other elements into another crystal's structure, and relaxing or resizing it with learned potentials"}, "ground_state": {"method": "r²SCAN", "program": "our DFT code", "energy_above_hull_meV_per_atom": 25, "magnetic_order": "none"}, "notes_on_the_results": {"notes": ["The remaining notes are on the crystal's structure and ground state.", "The crystal lies 25 meV per atom above another structure of this formula, one built by analogy with a form of SnGeF₆, in space group C2/c."]}, "run_times": {"this_property": ["Our DFT code, r²SCAN single point with density of states (16 atoms, 75 k-points, 726-point k-mesh for the density of states): 11 s on 16 vCPUs (AMD EPYC)."]}}